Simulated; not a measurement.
{"formula": "Ba2Ca2P2S", "space_group": "I4/mmm", "property": "Bader charges", "method": {"name": "r²SCAN+rVV10, with Bader's analysis of the density", "program": "our DFT code", "known_error": "In our tests on over 100 crystals, our DFT code's and VASP's mean charges of an element differed by 0.01 e in the median, and by about 0.3 e at most, in perchlorates, where our DFT code's match a calculation with all the electrons."}, "notes": ["A Bader charge is not an oxidation state: in a salt it's usually smaller, and in an alloy it also counts how the atoms share the space.", "Our own script averages the atoms' charges, and gives any maximum of the density on a bond between two like atoms of a non-metal or metalloid to those atoms."], "caution": "The crystal's structure or ground state is in some doubt; see the notes after the results.", "structure": {"cell": {"a": 5.068, "c": 16.823}, "sites": [["Ba", "4e", 0, 0, 0.1817], ["Ca", "4c", 0, 0.5, 0], ["P", "4e", 0, 0, 0.3751], ["S", "2a", 0, 0, 0]], "relaxed_in": "r²SCAN+rVV10", "starting_structure": "a guess, made by putting other elements into a structure that a learned potential had relaxed, and scaling its cell"}, "values": {"mean_charges_e": {"Ba": 1.34, "Ca": 1.43, "P": -2.02, "S": -1.5}, "mean_basin_volumes_Å3": {"Ba": 31.8, "Ca": 14.2, "P": 48.5, "S": 27.1}}, "ground_state": {"method": "r²SCAN+rVV10", "program": "our DFT code", "energy_above_hull_meV_per_atom": 208, "magnetic_order": "none"}, "notes_on_the_results": {"notes": ["The remaining notes are on the crystal's structure and ground state.", "At its size, the gap in r²SCAN+rVV10 is typically 20 to 40% too narrow, by our tests, and can be under half the real one."]}, "run_times": {"this_property": ["Our DFT code, r²SCAN+rVV10 single point with Bader charges (7 atoms, 243 k-points): 13 s on 4 vCPUs (AMD EPYC)."]}}